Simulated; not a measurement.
{"material": "I4/mmm ZrH₂(101) on Pm-3m KMgF₃(100)", "family": "metals on semiconductors and insulators", "design": {"substrate": "KMgF3", "film": "ZrH2", "fit": 1}, "method": "One abrupt interface between two stoichiometric slabs in vacuum, at 0 K, with the film strained to the substrate. Indices are on the axes of each space group's standard setting. Each crystal was relaxed beforehand in r²SCAN+rVV10 in VASP. The learned potential PET-MAD ranked its faces and endings, and with D3 chose the arrangement, and but for magnetic metals and some other magnets set the film's thinning and inner displacements and each slab's far face, which DFT holds as they are. r²SCAN+rVV10 in our DFT code (PAW, 480 eV, dipole correction) relaxed up to 6 Å on each side of the interface, and the same atoms of each slab alone, for up to three pairs of endings. The values are those of the pair with the highest work of separation less the cost of its two cuts, which is the potential's less what the bare slabs gain in DFT. Band edges are those of the unstrained bulk crystals in HSE06, plus any spin–orbit shift from r²SCAN in VASP, lined up by the atoms' potentials in each slab's middle, and followed to the interface along any field there.", "check_against_measurements": {"summary": "The barriers were compared with published measurements on 249 pairs, whatever face was measured and with a pair's two barriers related by its measured gap, and were 0.45 eV off for electrons and 0.53 for holes (root mean square), with the largest misses on wide gaps. Their differences between two substrates under one metal beat predicting none, though for electrons only narrowly without the gaps of over 5 eV, but those between two metals on one substrate didn't: they were 0.44 eV off against 0.38, though 70% of those measured at 0.2 eV or more had the right sign. The works were compared with those of 62 pairs, mostly from liquid drops on ceramics or glass and then raised by 28% (the median by which the solid metals' calculated surface energies exceed their liquids' measured surface tensions), and were 0.76 J/m² too high on average, most of all on nitrides, SiC and diamond, and their differences were worse than predicting none (1.04 against 0.54 J/m²). The dipole is unchecked. Where two metals' barriers were calculated to differ by 0.65 eV or more, the measured difference was typically a third of that, so a ranking of metals is the calculation's, and may not hold in real contacts. The 25 electron barriers that were calculated at 0.6 eV or less, with 1.5 eV or more for holes, were 0.5 eV too low on average. About a fifth of the library was added after this comparison: most of its magnets, ordered alloys and semimetals, every crystal of over 24 atoms, and those with Pr, Nd or a noble gas. Eleven electron barriers with those metals, seven of them Cr's, were then 0.77 eV off, or 0.43 without Cr on BN, which was 2.2 eV too low. Three more were stopped unfinished.", "properties": {"electron barrier": {"bar": "missed, with an error in a change of substrate of 0.63 eV, against a bar of 0.40 and 1.31 for predicting no change", "least_change_taken_as_resolved": "0.65 eV"}, "hole barrier": {"bar": "missed, with an error in a change of substrate of 0.80 eV, against a bar of 0.40 and 1.71 for predicting no change", "least_change_taken_as_resolved": "0.8 eV"}}, "failed": {"a barrier's change between two metals on one substrate": "an error of 0.44 eV, against a bar of 0.40 and 0.38 for predicting no change", "work of separation": "an error in a change of 1.04 J/m², against a bar of 0.45 and 0.54 for predicting no change"}}, "known_limit": "Against measurements of liquid metals on crystals with a gap, this method's works of separation did worse than predicting no change. They are those of ideal, clean faces, and can be many times the measured ones, above all on diamond, SiC and nitrides.", "warnings": ["Nothing tests how far the two crystals would react in time, or whether this interface could be grown. Other faces, endings or oxygen contents can give very different values."], "substrate": {"formula": "KMgF3", "space_group": "Pm-3m", "lattice_lengths_A": [3.95, 3.95, 3.95], "face": "(100)", "cells_in_the_ending": 1, "outer_planes_before_relaxing": "MgF₂, KF at 2.0 Å", "on_the_relaxed_bare_face": "each element's outermost atom lies at a depth of 0.0 Å for F, 0.1 Å for Mg and 2.0 Å for K", "hse06_gap_eV": 9.8, "r2scan_rvv10_gap_without_spin_orbit_coupling_eV": 8.41, "spin_orbit_coupling_included": false, "bare_ionisation_energy_eV": 9.41, "bare_electron_affinity_eV": -0.38}, "film": {"formula": "ZrH2", "space_group": "I4/mmm", "lattice_lengths_A": [3.508, 3.508, 4.443], "face": "(101)", "cells_in_the_ending": 1, "outer_planes_before_relaxing": "H, Zr at 0.7 Å, H at 1.4 Å, H at 2.8 Å", "on_the_relaxed_bare_face": "each element's outermost atom lies at a depth of 0.0 Å for H and 0.9 Å for Zr", "note": "The lattice lengths are the unstrained crystal's, and the bare levels the strained film's.", "bare_work_function_eV": 3.96}, "fit": "5 cells of ZrH₂(101) on 3 of KMgF₃(100), with [10-1] along [011], in 46.8 Å² and 135 atoms; the film is strained by −1.3% and −4.5% in the plane and +2.9% along its normal", "values": {"electron_barrier_eV": 3.18, "hole_barrier_eV": 6.62, "work_of_separation_J_per_m2": 0.62, "shortest_distance_across_A": 2.1, "interface_dipole_eV": 1.17}, "standard_errors": {}, "definitions": {"electron_barrier_eV": "The substrate's conduction edge less the Fermi level.", "hole_barrier_eV": "The Fermi level less the substrate's valence edge.", "work_of_separation_J_per_m2": "The energy to part the interface into two relaxed slabs, with the film still strained.", "shortest_distance_across_A": "The shortest distance between an atom of the substrate and one of the film.", "interface_dipole_eV": "How far joining raises the film's levels against the substrate's, from where a common vacuum level puts them."}, "search": ["the learned potential PET-MAD, with D3's dispersion, relaxed 32 placings of 2 pairs of endings, and has a work of separation of 0.72 J/m² for this one", "KMgF₃ ends, before relaxing and in one cell of its face, in MgF₂, KF at 2.0 Å", "ZrH₂ ends, before relaxing and in one cell of its face, in H, Zr at 0.7 Å, H at 1.4 Å, H at 2.8 Å"], "other_endings": ["in the same DFT with KMgF₃ ending in KF, MgF₂ at 2.0 Å, which ranks 0.32 J/m² behind: electron barrier 3.99 eV, hole barrier 5.81 eV, dipole +1.67 eV and work of separation 0.30 J/m², with a bare ionisation energy of 8.10 eV for KMgF₃ and H–K nearest across (its joined cell's furthest atom, of Zr, moved 0.39 Å)"], "bonding": "shortest distance across 2.10 Å (H–Mg, the film's atom first); contacts within 1.17 times their covalent radii and 0.7 Å of both atoms' shortest: Zr–F 6.4 per nm² at 2.53–2.69 Å, Zr–Mg 2.1 per nm² at 3.26 Å", "structure": {"cell_A": [[3.95, 3.95, 0.0], [-7.9, 3.95, 0.0], [0.0, 0.0, 44.8]], "symbols": "K F Mg F F K F Mg F F K F Mg F F K F Mg F F K F Mg F F K F Mg F F K F Mg F F K F Mg F F K F Mg F F K F Mg F F K F Mg F F K F Mg F F K F Mg F F K F Mg F F K F Mg F F H Zr H H Zr H H Zr H H Zr H H Zr H H Zr H H Zr H H Zr H H Zr H H Zr H H Zr H H Zr H H Zr H H Zr H H Zr H H Zr H H Zr H H Zr H H Zr H H Zr H", "substrate_atoms": 75, "positions_from_the_learned_potential_A": [[-3.95, 3.95, 7.37], [-1.98, 5.93, 7.3], [-1.98, 5.92, 9.28], [-3.95, 5.92, 9.29], [-1.98, 3.95, 9.29], [-3.95, 3.95, 11.28], [-1.98, 5.92, 11.27], [-1.98, 5.92, 13.26], [-3.95, 5.92, 13.26], [-1.98, 3.95, 13.26], [-3.95, 3.95, 15.23], [-1.98, 5.92, 15.23], [-1.98, 5.92, 17.21], [-3.95, 5.92, 17.21], [-1.98, 3.95, 17.21], [-3.95, 3.95, 19.18], [-1.98, 5.92, 19.18], [-1.96, 5.93, 21.14], [-3.95, 5.93, 21.24], [-1.98, 3.96, 21.2], [-3.94, 3.97, 23.1], [-1.86, 5.99, 23.17], [-1.98, 5.9, 25.1], [-3.95, 5.96, 24.92], [-2.17, 3.96, 25.13], [-3.95, 7.9, 7.37], [1.97, 1.98, 7.3], [1.97, 1.97, 9.28], [-0.0, 1.97, 9.29], [-5.93, 3.95, 9.29], [-3.95, 7.9, 11.28], [1.97, 1.97, 11.27], [1.98, 1.98, 13.26], [0.0, 1.98, 13.26], [-5.92, 3.95, 13.26], [0.0, 0.0, 15.23], [1.98, 1.98, 15.23], [1.98, 1.98, 17.21], [0.0, 1.98, 17.21], [-5.92, 3.95, 17.21], [0.0, 0.0, 19.18], [1.98, 1.98, 19.18], [1.96, 1.97, 21.15], [-0.01, 1.98, 21.17], [-5.92, 3.95, 21.17], [-3.97, 7.88, 23.1], [1.85, 1.85, 23.18], [-5.91, 5.94, 25.12], [-0.04, 2.08, 25.42], [-5.87, 3.92, 25.45], [-0.0, 3.95, 7.37], [-1.98, 1.98, 7.3], [-1.98, 1.97, 9.28], [-0.0, 5.92, 9.29], [1.97, 3.95, 9.29], [-0.0, 3.95, 11.28], [-1.98, 1.97, 11.27], [-1.98, 1.98, 13.26], [-0.0, 5.92, 13.26], [1.98, 3.95, 13.26], [0.0, 3.95, 15.23], [-1.98, 1.98, 15.23], [-1.98, 1.98, 17.21], [-0.0, 5.92, 17.21], [1.98, 3.95, 17.21], [0.0, 3.95, 19.18], [-1.98, 1.98, 19.18], [-1.97, 1.98, 21.14], [-3.94, 1.97, 21.18], [1.97, 3.94, 21.23], [0.01, 3.94, 23.13], [-1.97, 2.03, 23.16], [-1.99, 1.97, 25.09], [0.03, 5.69, 25.36], [2.05, 3.94, 24.95], [1.06, 1.21, 37.5], [2.4, 2.54, 36.59], [3.75, 3.9, 35.85], [2.55, 2.7, 34.53], [-0.04, 0.11, 33.71], [1.31, 1.46, 32.96], [0.05, 0.21, 31.64], [1.4, 1.55, 30.89], [2.75, 2.9, 30.16], [1.49, 1.63, 28.8], [-0.28, 2.18, 27.94], [0.18, 0.32, 27.26], [-3.68, 5.95, 37.5], [-6.29, 3.33, 36.59], [-4.94, 4.69, 35.85], [-6.14, 3.49, 34.53], [-4.78, 4.85, 33.71], [-3.43, 6.2, 32.96], [-4.68, 4.95, 31.63], [-3.32, 6.3, 30.9], [-5.94, 3.7, 30.07], [-3.21, 6.35, 28.78], [2.85, 3.01, 28.16], [-4.53, 5.18, 27.28], [-4.47, 2.79, 37.5], [-3.13, 4.12, 36.59], [-1.78, 5.48, 35.85], [-2.98, 4.28, 34.53], [-1.62, 5.64, 33.71], [-4.22, 3.04, 32.96], [-1.51, 5.74, 31.63], [-4.12, 3.14, 30.87], [-2.78, 4.49, 30.09], [-4.1, 3.17, 28.75], [-5.87, 3.8, 27.96], [-1.53, 5.87, 27.18], [-1.31, 3.58, 37.5], [0.03, 4.91, 36.59], [-2.57, 2.32, 35.85], [0.18, 5.07, 34.53], [-2.41, 2.48, 33.71], [-1.06, 3.83, 32.96], [-2.31, 2.6, 31.63], [-0.95, 3.93, 30.87], [0.38, 5.28, 30.04], [-0.9, 3.96, 28.74], [-2.73, 4.49, 28.04], [-2.13, 2.61, 27.17], [1.85, 4.37, 37.5], [-0.76, 1.75, 36.59], [0.59, 3.11, 35.85], [-0.61, 1.91, 34.53], [0.75, 3.27, 33.71], [2.1, 4.62, 32.96], [0.85, 3.38, 31.63], [2.19, 4.74, 30.88], [-0.4, 2.12, 30.05], [-1.71, 0.91, 28.75], [0.39, 5.34, 27.94], [1.08, 3.52, 27.26]], "relaxed_positions_A": [[-3.95, 3.95, 7.37], [-1.98, 5.93, 7.3], [-1.98, 5.92, 9.28], [-3.95, 5.92, 9.29], [-1.98, 3.95, 9.29], [-3.95, 3.95, 11.28], [-1.98, 5.92, 11.27], [-1.98, 5.92, 13.26], [-3.95, 5.92, 13.26], [-1.98, 3.95, 13.26], [-3.95, 3.95, 15.23], [-1.98, 5.92, 15.23], [-1.98, 5.92, 17.21], [-3.95, 5.92, 17.21], [-1.98, 3.95, 17.21], [-3.95, 3.95, 19.18], [-1.98, 5.92, 19.18], [-1.96, 5.93, 21.17], [-3.95, 5.92, 21.22], [-1.98, 3.96, 21.18], [-3.95, 3.96, 23.16], [-1.86, 5.99, 23.16], [-1.99, 5.9, 25.11], [-3.95, 5.95, 24.9], [-2.12, 3.96, 25.08], [-3.95, 7.9, 7.37], [1.97, 1.98, 7.3], [1.97, 1.97, 9.28], [-0.0, 1.97, 9.29], [-5.93, 3.95, 9.29], [-3.95, 7.9, 11.28], [1.97, 1.97, 11.27], [1.98, 1.98, 13.26], [0.0, 1.98, 13.26], [-5.92, 3.95, 13.26], [0.0, 0.0, 15.23], [1.98, 1.98, 15.23], [1.98, 1.98, 17.21], [0.0, 1.98, 17.21], [-5.92, 3.95, 17.21], [0.0, 0.0, 19.18], [1.98, 1.98, 19.18], [1.96, 1.96, 21.17], [-0.01, 1.97, 21.14], [-5.92, 3.94, 21.13], [-3.97, 7.88, 23.14], [1.85, 1.84, 23.17], [-5.92, 5.92, 25.14], [-0.04, 2.08, 25.36], [-5.87, 3.91, 25.4], [-0.0, 3.95, 7.37], [-1.98, 1.98, 7.3], [-1.98, 1.97, 9.28], [-0.0, 5.92, 9.29], [1.97, 3.95, 9.29], [-0.0, 3.95, 11.28], [-1.98, 1.97, 11.27], [-1.98, 1.98, 13.26], [0.0, 5.92, 13.26], [1.98, 3.95, 13.26], [0.0, 3.95, 15.23], [-1.98, 1.98, 15.23], [-1.98, 1.98, 17.21], [0.0, 5.92, 17.21], [1.98, 3.95, 17.21], [0.0, 3.95, 19.18], [-1.98, 1.98, 19.18], [-1.98, 1.98, 21.16], [-3.94, 1.97, 21.15], [1.97, 3.94, 21.2], [-0.0, 3.94, 23.19], [-1.97, 2.01, 23.15], [-1.99, 1.96, 25.11], [0.03, 5.73, 25.32], [2.05, 3.93, 24.93], [1.09, 1.22, 37.55], [2.43, 2.55, 36.63], [3.78, 3.91, 35.9], [2.57, 2.71, 34.58], [-0.02, 0.12, 33.76], [1.34, 1.47, 33.01], [0.06, 0.22, 31.66], [1.4, 1.56, 30.87], [2.76, 2.93, 30.12], [1.49, 1.65, 28.78], [-0.29, 2.2, 27.92], [0.18, 0.34, 27.18], [-3.65, 5.96, 37.55], [-6.26, 3.34, 36.63], [-4.91, 4.7, 35.9], [-6.12, 3.5, 34.58], [-4.76, 4.86, 33.76], [-3.4, 6.21, 33.01], [-4.67, 4.96, 31.66], [-3.31, 6.32, 30.89], [-5.93, 3.71, 30.04], [-3.23, 6.38, 28.77], [2.84, 3.04, 28.1], [-4.52, 5.2, 27.23], [-4.44, 2.8, 37.55], [-3.1, 4.13, 36.63], [-1.75, 5.49, 35.9], [-2.96, 4.29, 34.58], [-1.6, 5.65, 33.76], [-4.19, 3.05, 33.01], [-1.5, 5.75, 31.66], [-4.11, 3.16, 30.87], [-2.76, 4.5, 30.08], [-4.1, 3.2, 28.73], [-5.88, 3.82, 27.93], [-1.51, 5.88, 27.15], [-1.28, 3.59, 37.55], [0.06, 4.92, 36.63], [-2.54, 2.33, 35.9], [0.2, 5.08, 34.58], [-2.39, 2.49, 33.76], [-1.03, 3.84, 33.01], [-2.3, 2.61, 31.65], [-0.93, 3.95, 30.87], [0.39, 5.3, 30.04], [-0.9, 3.99, 28.73], [-2.74, 4.53, 28.04], [-2.15, 2.67, 27.15], [1.88, 4.38, 37.55], [-0.73, 1.76, 36.63], [0.62, 3.12, 35.9], [-0.59, 1.92, 34.58], [0.77, 3.28, 33.76], [2.13, 4.63, 33.01], [0.87, 3.38, 31.65], [2.21, 4.75, 30.88], [-0.39, 2.14, 30.04], [-1.7, 0.92, 28.75], [0.42, 5.35, 27.95], [1.07, 3.55, 27.21]], "largest_force_eV_per_A": 0.016}, "run_times": ["structure search with the learned potential PET-MAD and D3 (135 atoms): 198 s on 16 vCPUs (AMD EPYC).", "r²SCAN+rVV10 potentials and edges of a bulk crystal in our DFT code (5 atoms): 4 s on 16 vCPUs (AMD EPYC).", "HSE06 band edges of a bulk crystal in our DFT code (5 atoms): 8 s on 16 vCPUs (Intel Xeon).", "r²SCAN+rVV10 relaxation of a slab in our DFT code (135 atoms): 1,267 s on 16 vCPUs (Intel Xeon).", "r²SCAN+rVV10 single point of a slab in our DFT code, 5 runs (60 to 135 atoms): 53 to 185 s each on 16 vCPUs (Intel Xeon).", "r²SCAN+rVV10 relaxation of a slab in our DFT code, 4 runs (60 to 135 atoms): 30 to 297 s each on 16 vCPUs (Intel Xeon)."]}